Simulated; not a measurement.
{"formula": "Ni2GeP", "space_group": "Pnma", "property": "Bader charges", "method": {"name": "r²SCAN, with Bader's analysis of the density", "program": "our DFT code", "known_error": "In our tests on over 100 crystals, our DFT code's and VASP's mean charges of an element differed by 0.01 e in the median, and by about 0.3 e at most, in perchlorates, where our DFT code's match a calculation with all the electrons."}, "notes": ["Sites are numbered by element in the order of the structure's list, and are given only where an element's atoms differ by 0.05 e or more.", "A Bader charge is not an oxidation state: in a salt it's usually smaller, and in an alloy it also counts how the atoms share the space.", "Our own script averages the atoms' charges, and gives any maximum of the density on a bond between two like atoms of a non-metal or metalloid to those atoms.", "Electrons between the atoms, as in an electride, count as an atom's unless the density has a maximum there."], "values": {"mean_charges_e": {"Ni": 0.02, "Ge": 0.22, "P": -0.25}, "charges_of_unlike_sites_e": {"Ni1": 0.09, "Ni2": -0.06}, "mean_basin_volumes_Å3": {"Ni": 11.0, "Ge": 15.9, "P": 14.1}}, "structure": {"cell": {"a": 12.365, "b": 3.419, "c": 4.918}, "sites": [["Ni", "4c", 0.0891, 0.25, 0.0092], ["Ni", "4c", 0.1251, 0.25, 0.5075], ["Ge", "4c", 0.2926, 0.25, 0.2857], ["P", "4c", 0.4575, 0.25, 0.79]], "relaxed_in": "r²SCAN", "starting_structure": "a guess, made by putting other elements into another crystal's structure, and relaxing or resizing it with learned potentials"}, "ground_state": {"method": "r²SCAN", "program": "our DFT code", "energy_above_hull_meV_per_atom": 12, "magnetic_order": "none"}, "run_times": {"this_property": ["Our DFT code, r²SCAN single point with Bader charges (16 atoms, 420 k-points): 33 s on 16 vCPUs (Intel Xeon)."]}}